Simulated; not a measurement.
{"series": "Selective deposition: Ru(EtCp)₂ [bis(ethylcyclopentadienyl)ruthenium] on a layer of Si(nBu)(OH)₃ [butyltrihydroxysilane] on each surface", "what_changes": "the surface", "about": "These values are gathered from the members' own records, and the series may have further members that aren't given here. A pair of members is compared in the methods that have both. The methods disagree on it if two put it in opposite orders, each by more than any stated margin, and it's otherwise too close to tell if one is within that margin. Signs are counted likewise. A percentage is null where the mean size is within the margin. Agreement between methods doesn't show that they're right.", "quantities": [{"quantity": "the whole precursor's adsorption energy on the full layer, in eV", "methods_and_checks": ["Plane-wave PAW DFT on slabs in the DFT code. Learned potentials proposed the structures, r²SCAN+rVV10 converged them, and any other method is a single point on those. Energies have no zero-point terms. Each member has the fastest of its searched reactions, by transition-state theory at 250 °C and 10 Pa, so the sort can change along the series. A product can fall back until its by-product leaves, or until a further step uses it up, which is assumed to take a second. An H atom that splits off an arriving molecule on a metal is assumed not to return. The layer is one packing in a small periodic cell, on an ideal slab, and a missing molecule repeats in every cell. A real layer has a range of gaps, and boundaries and dirt, and can spread aside to make room. A co-reactant can also change it, as by hydrolysing a silane's remaining ligands. So these numbers don't say whether a real film grows. No barrier in a layer has been checked against a measurement. Forty cases on layers were searched again, from another seed and with twice the effort. In r²SCAN+rVV10, 76 bound states moved by 0.06 eV on average (5% of the binding), and three were lower by 0.2 to 0.9 eV. 126 reactions' tops moved by 0.15 eV (13% of their mean distance from the gas's level): 12 were lower by 0.2 to 1.3 eV, and 14 higher by 0.2 to 1.0. So the fastest rate at 250 °C moved over a hundredfold on 17 of 75 faces. Both searches share their potentials and their rules for sites, and can miss the same path. These are calculated steps on ideal slabs, and no forecast of whether or where a film grows, even where the methods agree. A rule that we built on such steps called 22 of 50 published cases of selective deposition rightly (44%), where always saying “no selectivity” gets 25."], "members": [{"member": "amorphous SiO₂ with 4.1 OH per nm²", "r²SCAN+rVV10": -0.88, "rev-vdW-DF2": -0.77, "optB88-vdW": -1.21, "HSE06-D3(BJ)": -0.88, "ωB97M-V": -1.04}, {"member": "amorphous Si₃N₄ with 4.3 NH₂ and 4.3 NH per nm²", "r²SCAN+rVV10": -0.96, "rev-vdW-DF2": -0.86, "optB88-vdW": -1.24, "HSE06-D3(BJ)": -0.92, "ωB97M-V": -1.13}, {"member": "methylated amorphous SiO₂ (a model of SiOCH), with 2.8 Si–CH₃ and 1.4 OH per nm²", "r²SCAN+rVV10": -0.79, "rev-vdW-DF2": -0.77, "optB88-vdW": -1.09, "HSE06-D3(BJ)": -0.82, "ωB97M-V": -0.91}]}, {"quantity": "the energy of the fastest reaction's top on the full layer, from the reactants, in eV"}, {"quantity": "the whole precursor's adsorption energy on the layer with one molecule missing, in eV", "methods_and_checks": ["Plane-wave PAW DFT on slabs in the DFT code. Learned potentials proposed the structures, r²SCAN+rVV10 converged them, and any other method is a single point on those. Energies have no zero-point terms. Each member has the fastest of its searched reactions, by transition-state theory at 250 °C and 10 Pa, so the sort can change along the series. A product can fall back until its by-product leaves, or until a further step uses it up, which is assumed to take a second. An H atom that splits off an arriving molecule on a metal is assumed not to return. The layer is one packing in a small periodic cell, on an ideal slab, and a missing molecule repeats in every cell. A real layer has a range of gaps, and boundaries and dirt, and can spread aside to make room. A co-reactant can also change it, as by hydrolysing a silane's remaining ligands. So these numbers don't say whether a real film grows. No barrier in a layer has been checked against a measurement. Forty cases on layers were searched again, from another seed and with twice the effort. In r²SCAN+rVV10, 76 bound states moved by 0.06 eV on average (5% of the binding), and three were lower by 0.2 to 0.9 eV. 126 reactions' tops moved by 0.15 eV (13% of their mean distance from the gas's level): 12 were lower by 0.2 to 1.3 eV, and 14 higher by 0.2 to 1.0. So the fastest rate at 250 °C moved over a hundredfold on 17 of 75 faces. Both searches share their potentials and their rules for sites, and can miss the same path. These are calculated steps on ideal slabs, and no forecast of whether or where a film grows, even where the methods agree. A rule that we built on such steps called 22 of 50 published cases of selective deposition rightly (44%), where always saying “no selectivity” gets 25."], "members": [{"member": "amorphous SiO₂ with 4.1 OH per nm²", "r²SCAN+rVV10": -1.04, "rev-vdW-DF2": -0.98, "optB88-vdW": -1.38, "HSE06-D3(BJ)": -1.11, "ωB97M-V": -1.13}, {"member": "amorphous Si₃N₄ with 4.3 NH₂ and 4.3 NH per nm²", "r²SCAN+rVV10": -1.25, "rev-vdW-DF2": -1.2, "optB88-vdW": -1.63, "HSE06-D3(BJ)": -1.29, "ωB97M-V": -1.42}, {"member": "methylated amorphous SiO₂ (a model of SiOCH), with 2.8 Si–CH₃ and 1.4 OH per nm²", "r²SCAN+rVV10": -0.9, "rev-vdW-DF2": -0.81, "optB88-vdW": -1.19, "HSE06-D3(BJ)": -0.96, "ωB97M-V": -1.03}]}, {"quantity": "the energy of the fastest reaction's top on the layer with one molecule missing, from the reactants, in eV"}]}